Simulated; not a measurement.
{"property": "local vibrational modes of a defect", "host": "zinc-blende ZnTe", "formula": "ZnTe", "defect": "Al on a site of Zn paired with Al on a site of Zn", "symbol": "Al_Zn–Al_Zn", "charge": "0", "space_group_of_the_host": "F-43m", "series": ["Local modes of Al on a site of Zn paired with another defect, in zinc-blende ZnTe", "Local modes of Al_Zn–Al_Zn in zinc-blende ZnTe, by charge", "Local modes of Al_Zn–Al_Zn(0) across hosts"], "method": "Every value is calculated by DFT, and not measured, in the plane-wave PAW program VASP 6.6.1, and is in the meta-GGA r²SCAN unless it's under another method's name. The cell has 64 sites, on the lattice of r²SCAN in our DFT code, with a shifted 2×2×2 k-mesh, a cutoff of 500 eV and the PAW files Al, Te_GW and Zn_GW. Each run began with a rough one in PBEsol. The form and spin that it starts from were the lowest at this charge in HSE06, in a search of many sites, shapes and spins in our DFT code, on an earlier build, in which this charge is stable for some Fermi levels. That leaves out states whose carrier spreads into the host's bands. Such a search misses a lower form in about 4% of cases. r²SCAN relaxed that start, and moved each light atom (Al#2 and Al#1) by ±0.02 Å along three axes. The other force constants began as the perfect supercell's in r²SCAN, with guessed springs for new bonds. Those that a local mode needs were then calculated, by further moves along it, until at least 95% of it lay along calculated moves. That analysis is by our own code. To compare methods, r²SCAN, the screened hybrid HSE06 and the GGAs PBEsol and RPBE were each set to relax the defect in a cell of 64 sites with one k-point, and to move it there along the highest of those modes, up to three (only the highest of a degenerate set), allowing for a small change in their shape. All keep that one lattice. Each method's own would change its values. There is no dispersion term, spin–orbit coupling, temperature or zero-point expansion of the lattice.", "lab_check": "For modes of heavier atoms, r²SCAN passed a check against 45 measured lines in semiconductors, with none in an oxide. It found no mode for one. Its harmonic values of the rest were 2.0% off on average and 9% at worst, and its changes between defects in one host were 8% off, with the right sign in 269 of the 270 that were over 3%. HSE06 was about 2% off, and PBEsol and RPBE 3 to 4% too low. Over both H and heavier atoms, 45 isotope shifts were 4.6% off. Most of the measured lines were read in abstracts, reviews and tables, and no mode in a gap of the host's bands was among them.", "known_error": "No larger cell was tried in this host. In silicon, a cell of this size with this k-mesh mostly gave wavenumbers up to 3% lower than one of 216 sites, and another structure for H beside Pt or Ag. Harder PAW files at 950 eV changed 115 defects' modes by 0.5% on average and 7% at most. Moving every atom changed three defects' by at most 0.2%. A mode near a band's edge can count as local in one cell and not in another, and one can be missed if it's weakly localised, above all in a gap, or if it lies mostly on a displaced neighbour. Under 1,000 cm⁻¹ HSE06's values, which come from its forces, are now and then rough. ", "definitions": "A local mode here lies outside the perfect crystal's phonon bands (over 1% above their top, or in a gap and 2.5% clear of them), and has at least 30% of its kinetic energy on the light atoms and their neighbours. The defect's other atoms may have modes of their own, which are given apart, and only where they were calculated and lie over 2% above the bands. The point group is that of the atoms within about 3 Å of the defect, to 0.05 Å. Modes that it makes degenerate are given as one, at their mean, since the cell's shape and its k-points can split them, and can lower the point group too. Wavenumbers are harmonic unless they're called anharmonic, and are for each element's commonest isotope. Whether a mode shows in infrared absorption or Raman scattering isn't calculated. A light atom's force constants and own wavenumbers are with every other atom held, along its three principal axes, and aren't lines of a spectrum. Its quartiles are those of the wavenumbers among which its kinetic energy along that axis is shared once all atoms move. Inside the host's bands these are rough, since they rest mostly on the perfect crystal's force constants, and are no sharp lines. A small v is a vacancy.", "notes": ["PBEsol has no values, as by our test it relaxed to another structure, or put the unpaired electrons elsewhere.", "RPBE has no values, as by our test it relaxed to another structure, or put the unpaired electrons elsewhere."], "structure_in_r²SCAN": {"shape": "One Al lies 0.65 Å from a 4-fold site of Zn, with 1 Al at 2.55 Å and 4 Te at 2.66 to 3.01 Å. One Al lies between the sites, with 1 Al at 2.55 Å, 3 Te at 2.66 to 2.75 Å and 2 Zn at 3.38 Å. A 4-fold site of Zn is empty, 3.79 Å from the Al and 1.49 Å from the Al. Those two atoms are 2.55 Å apart.", "point_group": "Cs", "atoms_Å": {"Al#1": "0.000 0.000 0.000", "Al#2": "1.778 -1.779 0.446", "Te#3": "-2.027 -1.195 1.245", "Te#4": "1.195 2.027 1.245", "Te#5": "4.232 -1.087 1.218", "Te#6": "1.086 -4.233 1.218", "Te#7": "1.175 -1.175 -2.166", "Te#8": "-1.758 1.758 -1.701"}, "largest_force_left_eV/Å": 0.01}, "electrons_in_r²SCAN": {"net_spin_μB": 0, "least_gap_within_one_spin_at_the_k_point_eV": 1.6, "energies_of_other_net_spins_above_it_unrelaxed_with_64_sites_and_one_k_point_eV": {"2 μB": 1.47}}, "top_of_the_host's_phonon_bands_in_r²SCAN": "204 cm⁻¹, from the force constants of a perfect cell of 216 sites. Those lack the long-range field of the longest longitudinal optical waves, which may lie higher, or in a gap. Without that field a gap among the optical bands can also close, and a mode in it then isn't listed.", "local_modes": [{"r²SCAN_wavenumber_cm⁻¹": 389, "degeneracy": 1, "lies": "91% above the host's phonon bands", "motion": "It's shared by Al#1 and Al#2.", "shares_of_its_kinetic_energy": {"Al#2": 0.58, "Al#1": 0.39}, "moves_for_a_longest_of_1": {"Al#1": "-0.57 0.57 0.13", "Al#2": "0.66 -0.66 0.35", "Te#7": "0.01 -0.01 -0.05"}, "changes_of_bonds_with_those_moves": {"Al#1–Al#2": 1.76, "Al#2–Te#6": -0.59, "Al#2–Te#5": -0.59, "Al#2–Te#7": 0.67, "Al#1–Te#4": -0.26, "Al#1–Te#3": -0.26, "Al#1–Te#7": 0.65, "Al#1–Te#8": -0.59}, "direction_of_Al#2's_move": "15° from a ⟨111⟩ direction", "by_method_with_64_sites_and_one_k_point_cm⁻¹": {"r²SCAN": 389, "HSE06": 393}, "methods'_range_as_%_of_their_mean": 1.1}, {"r²SCAN_wavenumber_cm⁻¹": 307, "degeneracy": 1, "lies": "51% above the host's phonon bands", "shares_of_its_kinetic_energy": {"Al#1": 0.89, "Te#4": 0.05, "Te#3": 0.05}, "moves_for_a_longest_of_1": {"Al#1": "-0.71 -0.71 0.00", "Te#3": "0.09 0.05 -0.04", "Te#4": "0.05 0.09 0.04"}, "changes_of_bonds_with_those_moves": {"Al#1–Te#4": 0.96, "Al#1–Te#3": -0.96}, "direction_of_Al#1's_move": "0° from a ⟨110⟩ direction", "by_method_with_64_sites_and_one_k_point_cm⁻¹": {"r²SCAN": 301, "HSE06": 308}, "methods'_range_as_%_of_their_mean": 2.3}, {"r²SCAN_wavenumber_cm⁻¹": 299, "degeneracy": 1, "lies": "47% above the host's phonon bands", "shares_of_its_kinetic_energy": {"Al#2": 0.87, "Te#5": 0.05, "Te#6": 0.05}, "moves_for_a_longest_of_1": {"Al#2": "-0.71 -0.71 0.00", "Te#5": "0.11 0.02 0.02", "Te#6": "0.02 0.11 -0.02"}, "changes_of_bonds_with_those_moves": {"Al#2–Te#6": -0.95, "Al#2–Te#5": 0.95}, "direction_of_Al#2's_move": "0° from a ⟨110⟩ direction", "by_method_with_64_sites_and_one_k_point_cm⁻¹": {"r²SCAN": 297, "HSE06": 302}, "methods'_range_as_%_of_their_mean": 1.7}, {"r²SCAN_wavenumber_cm⁻¹": 267, "degeneracy": 1, "lies": "31% above the host's phonon bands", "shares_of_its_kinetic_energy": {"Al#1": 0.71, "Al#2": 0.14, "Te#7": 0.05, "Te#3": 0.03, "Te#4": 0.03}, "moves_for_a_longest_of_1": {"Al#1": "-0.20 0.19 0.96", "Al#2": "-0.31 0.30 0.07", "Te#3": "0.07 0.02 -0.06", "Te#4": "-0.02 -0.07 -0.05", "Te#7": "0.04 -0.04 -0.11"}, "changes_of_bonds_with_those_moves": {"Al#1–Al#2": -0.31, "Al#2–Te#6": 0.22, "Al#2–Te#5": 0.22, "Al#1–Te#4": -0.59, "Al#1–Te#3": -0.6, "Al#1–Te#7": 1.05, "Al#1–Te#8": 0.32}, "direction_of_Al#1's_move": "16° from a ⟨100⟩ direction"}, {"r²SCAN_wavenumber_cm⁻¹": 225, "degeneracy": 1, "lies": "11% above the host's phonon bands", "motion": "It's shared by Al#1 and Al#2.", "shares_of_its_kinetic_energy": {"Al#2": 0.48, "Al#1": 0.2, "Te#7": 0.08, "Te#5": 0.02, "Te#6": 0.02}, "moves_for_a_longest_of_1": {"Al#1": "0.45 -0.45 0.11", "Al#2": "0.07 -0.07 1.00", "Te#5": "-0.09 0.02 -0.04", "Te#6": "-0.02 0.09 -0.04", "Te#7": "-0.04 0.04 -0.18"}, "changes_of_bonds_with_those_moves": {"Al#1–Al#2": -0.38, "Al#2–Te#6": -0.42, "Al#2–Te#5": -0.42, "Al#2–Te#7": 1.16, "Al#1–Te#4": 0.13, "Al#1–Te#3": 0.13, "Al#1–Te#7": -0.2, "Al#1–Te#8": 0.57}, "direction_of_Al#2's_move": "6° from a ⟨100⟩ direction"}], "light_atoms_in_r²SCAN": [{"atom": "Al#2", "neighbours_Å": {"Al#1": 2.554, "Te#6": 2.664, "Te#5": 2.664, "Te#7": 2.748}, "principal_axes": [{"axis": "0.65 -0.65 0.41", "force_constant_eV/Å²": 10.1, "own_wavenumber_cm⁻¹": 320, "quartiles_cm⁻¹": [220, 390, 390]}, {"axis": "-0.71 -0.71 0.00", "force_constant_eV/Å²": 7.84, "own_wavenumber_cm⁻¹": 281, "quartiles_cm⁻¹": [300, 300, 300]}, {"axis": "-0.29 0.29 0.91", "force_constant_eV/Å²": 2.96, "own_wavenumber_cm⁻¹": 173, "quartiles_cm⁻¹": [70, 180, 220]}]}, {"atom": "Al#1", "neighbours_Å": {"Al#2": 2.554, "Te#4": 2.662, "Te#3": 2.662, "Te#7": 2.73, "Te#8": 3.013}, "principal_axes": [{"axis": "-0.57 0.66 0.49", "force_constant_eV/Å²": 8.51, "own_wavenumber_cm⁻¹": 293, "quartiles_cm⁻¹": [220, 270, 390]}, {"axis": "0.75 0.66 -0.03", "force_constant_eV/Å²": 8.39, "own_wavenumber_cm⁻¹": 291, "quartiles_cm⁻¹": [310, 310, 310]}, {"axis": "-0.35 0.35 -0.87", "force_constant_eV/Å²": 4.11, "own_wavenumber_cm⁻¹": 203, "quartiles_cm⁻¹": [80, 170, 270]}]}], "bonds_by_method_with_64_sites_and_one_k_point_Å": {"Al#1–Al#2": {"r²SCAN": 2.552, "HSE06": 2.549}}, "host_crystal": {"primitive_cell_Å": ["3.0570 -3.0570 0.0000", "-3.0570 0.0000 -3.0570", "3.0570 3.0570 0.0000"], "supercell_matrices": {"64 sites": [[-2, -4, -2], [-2, 0, 2], [-2, 0, -2]]}}, "run_times": ["r²SCAN relaxation, force constants and local modes, in VASP, in the small cell, on a 2×2×2 k-mesh (64 atoms): 7,711 s on 32 vCPUs (AMD EPYC).", "r²SCAN relaxation and displacements, in VASP, in the small cell (64 atoms): 1,301 s on 16 vCPUs (AMD EPYC).", "HSE06 relaxation and displacements, in VASP, in the small cell (64 atoms): 2,469 s on 32 vCPUs (Intel Xeon).", "PBEsol relaxation and displacements, in VASP, in the small cell (64 atoms): 753 s on 16 vCPUs (AMD EPYC).", "RPBE relaxation and displacements, in VASP, in the small cell (64 atoms): 683 s on 16 vCPUs (AMD EPYC).", "r²SCAN single point at another spin, in VASP, in the small cell (64 atoms): 231 s on 32 vCPUs (AMD EPYC)."]}